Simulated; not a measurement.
{"material": "amorphous Si₅₁Mg₄₀Ta₉ oxide", "family": "silicate, aluminate and oxynitride glasses", "design": {"Al": 0, "Mg": 40, "Sr": 0, "La": 0, "Y": 0, "Sc": 0, "Ta": 9, "Ti": 0, "nitrogen": 0}, "nominal_atomic_percent": {"Si": 19.28, "Mg": 15.12, "Ta": 3.4, "O": 62.19}, "method": "One small cell of this glass, which a learned potential quenched from the melt. r²SCAN in the DFT code relaxed the atoms without spin, in a cell whose volume the potential had set, and HSE06 was run on the result. A gap lies between a cell's highest filled and lowest empty levels at Γ, so tail and defect states count. The formation energy is from the elements' crystals and O₂ and N₂ molecules, with no correction. The quench is many orders of magnitude faster than any real melt's, and the glass has no hydrogen or pores, so a deposited film may be denser or lighter. This composition may crystallise or unmix when it is really melted.", "check_against_measurements": "None of these values has been checked against measurements.", "atoms_in_the_cell": {"Mg": 12, "O": 52, "Si": 15, "Ta": 4}, "shows_crystalline_order": false, "formation_energy_ev_per_atom": -2.924, "r2scan_gap_ev": 4.17, "hse06_gap_ev": 5.364, "relaxation": {"converged": true, "steps": 7, "energy_change_ev": -0.174, "largest_force_left_ev_per_angstrom": 0.038}, "structure_from_the_learned_potential": {"cubic_cell_side_angstrom": 10.323, "positions_angstrom": {"Mg": [[0.62, 5.475, 8.086], [3.588, 6.121, 7.397], [3.463, 7.763, 2.59], [5.628, 5.808, 4.612], [0.783, 6.376, 0.822], [2.784, 10.101, 4.949], [8.108, 5.022, 7.153], [2.67, 0.091, 0.984], [0.411, 10.313, 6.443], [5.754, 1.037, 2.578], [1.352, 1.636, 2.967], [8.355, 4.54, 10.304]], "O": [[3.128, 8.13, 4.526], [1.675, 10.007, 9.68], [2.587, 4.821, 8.456], [1.751, 5.872, 4.395], [7.868, 8.495, 7.086], [6.578, 3.088, 6.49], [3.196, 1.776, 1.98], [5.461, 3.015, 2.003], [5.047, 6.59, 2.772], [1.121, 1.08, 4.92], [0.649, 8.356, 4.642], [7.385, 7.529, 1.969], [6.591, 0.577, 5.77], [5.522, 6.957, 0.159], [1.587, 10.027, 2.659], [5.774, 8.412, 5.496], [0.118, 3.208, 3.567], [2.092, 3.488, 5.483], [6.835, 0.573, 1.061], [9.17, 1.027, 9.62], [7.269, 4.107, 8.722], [4.567, 0.162, 4.108], [8.81, 1.959, 5.505], [4.719, 3.287, 8.535], [1.879, 6.988, 6.754], [9.417, 8.985, 2.66], [1.418, 7.549, 2.184], [4.018, 5.303, 5.577], [6.789, 2.276, 3.815], [0.417, 2.342, 1.202], [3.506, 4.066, 0.533], [3.713, 7.826, 8.737], [8.407, 8.767, 9.599], [2.319, 2.315, 9.356], [6.972, 4.759, 3.819], [8.274, 3.137, 1.865], [8.113, 7.697, 4.561], [10.072, 3.849, 9.251], [6.771, 6.172, 6.267], [9.065, 6.43, 8.282], [1.12, 7.088, 9.392], [6.674, 1.494, 8.59], [6.901, 9.679, 3.464], [9.934, 4.396, 6.481], [6.814, 5.022, 1.303], [3.926, 8.884, 0.95], [0.394, 1.801, 7.394], [9.967, 4.954, 1.388], [10.266, 8.835, 7.709], [3.336, 4.124, 3.21], [5.753, 9.365, 9.342], [2.261, 9.652, 6.857]], "Si": [[5.881, 9.863, 4.775], [6.168, 6.497, 1.596], [6.275, 2.984, 8.141], [7.96, 8.463, 3.135], [0.666, 8.73, 3.001], [9.88, 3.477, 2.048], [7.187, 7.666, 5.911], [1.868, 7.324, 5.15], [7.203, 2.039, 5.37], [4.738, 8.297, 9.968], [8.928, 8.045, 8.253], [3.84, 3.266, 1.914], [2.824, 4.666, 4.676], [6.891, 3.727, 2.62], [3.29, 3.624, 9.27]], "Ta": [[7.362, 0.113, 9.747], [0.245, 2.842, 5.627], [0.354, 2.113, 9.352], [1.83, 8.63, 8.441]]}}, "structure_relaxed_by_dft": {"cubic_cell_side_angstrom": 10.323, "positions_angstrom": {"Mg": [[0.65, 5.523, 8.038], [3.594, 6.104, 7.376], [3.454, 7.724, 2.59], [5.657, 5.758, 4.615], [0.674, 6.44, 0.804], [2.818, 10.117, 4.988], [8.13, 5.025, 7.156], [2.659, 0.063, 1.004], [0.476, 0.023, 6.499], [5.803, 0.999, 2.57], [1.32, 1.639, 2.998], [8.285, 4.521, 0.002]], "O": [[3.124, 8.164, 4.502], [1.744, 9.928, 9.686], [2.59, 4.822, 8.449], [1.808, 5.903, 4.316], [7.877, 8.51, 7.114], [6.545, 3.093, 6.479], [3.166, 1.764, 1.975], [5.467, 2.965, 1.985], [5.052, 6.571, 2.791], [1.151, 1.083, 4.954], [0.633, 8.324, 4.625], [7.388, 7.491, 1.971], [6.67, 0.584, 5.775], [5.519, 6.937, 0.178], [1.532, 10.041, 2.651], [5.762, 8.459, 5.565], [0.12, 3.229, 3.546], [2.069, 3.542, 5.46], [6.916, 0.514, 1.053], [9.148, 1.057, 9.55], [7.253, 4.117, 8.702], [4.587, 0.211, 4.149], [8.801, 2.098, 5.491], [4.705, 3.302, 8.518], [1.885, 6.966, 6.719], [9.389, 8.97, 2.672], [1.395, 7.568, 2.152], [4.029, 5.305, 5.559], [6.801, 2.25, 3.797], [0.394, 2.372, 1.163], [3.537, 4.045, 0.526], [3.729, 7.796, 8.747], [8.43, 8.758, 9.618], [2.292, 2.33, 9.366], [6.99, 4.718, 3.827], [8.26, 3.118, 1.848], [8.049, 7.683, 4.579], [10.032, 3.873, 9.238], [6.755, 6.181, 6.295], [9.076, 6.442, 8.258], [1.114, 7.05, 9.366], [6.63, 1.503, 8.619], [6.855, 9.643, 3.46], [9.979, 4.424, 6.513], [6.789, 4.996, 1.317], [3.934, 8.865, 0.966], [0.401, 1.859, 7.39], [9.921, 4.958, 1.364], [10.291, 8.858, 7.727], [3.374, 4.098, 3.204], [5.767, 9.347, 9.368], [2.287, 9.638, 6.87]], "Si": [[5.893, 9.881, 4.806], [6.158, 6.469, 1.607], [6.257, 2.989, 8.127], [7.936, 8.435, 3.145], [0.644, 8.729, 2.999], [9.86, 3.486, 2.046], [7.159, 7.683, 5.955], [1.878, 7.331, 5.12], [7.201, 2.074, 5.358], [4.743, 8.275, 9.983], [8.958, 8.054, 8.264], [3.848, 3.234, 1.902], [2.842, 4.682, 4.645], [6.888, 3.694, 2.628], [3.28, 3.62, 9.264]], "Ta": [[7.368, 0.103, 9.71], [0.262, 2.854, 5.673], [0.326, 2.177, 9.374], [1.866, 8.598, 8.439]]}}, "run_times": ["a learned potential's quench at 7 K/ps in LAMMPS, 4 melts to a run, 4 runs (400 to 402 atoms): 4,869 to 4,995 s each on 4 vCPUs (AMD EPYC).", "a learned potential's quench of 6 small cells in LAMMPS (79 atoms): 260 s on 4 vCPUs (Intel Xeon).", "r²SCAN relaxation, 6 runs (79 to 83 atoms): 21 to 99 s each on 16 vCPUs (AMD EPYC, Intel Xeon).", "r²SCAN single point, 6 runs (79 to 83 atoms): 5 to 10 s each on 16 vCPUs (AMD EPYC, Intel Xeon).", "HSE06 single point, 6 runs (79 to 83 atoms): 15 to 30 s each on 16 vCPUs (AMD EPYC)."]}